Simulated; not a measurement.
{"material": "Pnma Sb₂S₃(100) on Cmce P(010)", "family": "junctions of semiconductors and insulators", "design": {"substrate": "P", "film": "Sb2S3", "fit": 1}, "method": "One abrupt interface between two stoichiometric slabs in vacuum, at 0 K, with the film strained to the substrate. Indices are on the axes of each space group's standard setting. Each crystal was relaxed beforehand in r²SCAN+rVV10 in VASP. The learned potential PET-MAD ranked its faces and endings, and with D3 chose the arrangement, and but for magnetic metals and some other magnets set the film's thinning and inner displacements and each slab's far face, which DFT holds as they are. r²SCAN+rVV10 in our DFT code (PAW, 480 eV, dipole correction) relaxed up to 6 Å on each side of the interface, and the same atoms of each slab alone, for up to three pairs of endings. The values are those of the pair with the highest work of separation less the cost of its two cuts, which is the potential's less what the bare slabs gain in DFT. Band edges are those of the unstrained bulk crystals in HSE06, plus any spin–orbit shift from r²SCAN in VASP, lined up by the atoms' potentials in each slab's middle, and followed to the interface along any field there.", "check_against_measurements": {"summary": "The valence offsets were compared with published measurements on 103 pairs, whatever face was measured, and the conduction offsets on 40, many of them derived from measured gaps. They were 0.91 and 0.93 eV off (root mean square). Half of the valence offsets were within 0.38 eV, but 19 missed by over 1 eV, and the worst by 3.9 eV. Sorted afterwards, those with a face that is said to be made neutral by a partly filled plane, or with a warning of a field, did no better than predicting no change, and those with a gap of over 6 eV were about 1.2 eV off. The work and the dipole are unchecked. About a fifth of the library was added after this comparison: most of its magnets, ordered alloys and semimetals, every crystal of over 24 atoms, and those with Pr, Nd or a noble gas.", "properties": {"valence offset": {"bar": "missed, with a mean error in a change of 0.92 eV, against a bar of 0.35 and 1.76 for predicting no change", "least_change_taken_as_resolved": "0.95 eV"}, "conduction offset": {"bar": "missed, with a mean error in a change of 0.70 eV, against a bar of 0.35 and 1.42 for predicting no change", "least_change_taken_as_resolved": "0.95 eV"}}}, "known_limit": "Our DFT code often warns that a k-mesh, which is shifted off Γ, lacks the crystal's symmetry. For 107 bulk crystals with that warning, the HSE06 gaps were within 0.1 eV of VASP's. Its effect on the slabs is untested.", "warnings": ["Nothing tests how far the two crystals would react in time, or whether this interface could be grown. Other faces, endings or oxygen contents can give very different values."], "caution": "Some of these results are doubtful; see the notes after them.", "substrate": {"formula": "P", "space_group": "Cmce", "lattice_lengths_A": [3.287, 10.659, 4.484], "face": "(010)", "cells_in_the_ending": 1, "outer_planes_before_relaxing": "P₂, P₂ at 2.1 Å", "hse06_gap_eV": 0.39, "r2scan_rvv10_gap_without_spin_orbit_coupling_eV": 0.01, "spin_orbit_coupling_included": false, "bare_ionisation_energy_eV": 4.66, "bare_electron_affinity_eV": 4.26}, "film": {"formula": "Sb2S3", "space_group": "Pnma", "lattice_lengths_A": [11.443, 3.839, 11.22], "face": "(100)", "cells_in_the_ending": 1, "outer_planes_before_relaxing": "S, SbS at 0.8 Å, SbS at 1.9 Å, SbS at 2.8 Å", "on_the_relaxed_bare_face": "each element's outermost atom lies at a depth of 0.0 Å for S and 0.6 Å for Sb", "note": "The lattice lengths are the unstrained crystal's, and the bare levels the strained film's.", "hse06_gap_eV": 1.78, "r2scan_rvv10_gap_without_spin_orbit_coupling_eV": 1.47, "spin_orbit_coupling_included": true, "bare_ionisation_energy_eV": 5.84, "bare_electron_affinity_eV": 4.06}, "fit": "2 cells of Sb₂S₃(100) on 6 of P(010), with [010] along [20-1], in 88.4 Å² and 200 atoms; the film is strained by +4.2% and −1.5% in the plane and −1.0% along its normal", "values": {"valence_offset_eV": -1.22, "conduction_offset_eV": 0.17, "work_of_separation_J_per_m2": 0.26, "shortest_distance_across_A": 3.06, "interface_dipole_eV": -0.04, "alignment": "straddling (type I), with the lower conduction edge in P and the higher valence edge in P"}, "standard_errors": {}, "definitions": {"valence_offset_eV": "The film's valence edge less the substrate's.", "conduction_offset_eV": "The film's conduction edge less the substrate's.", "work_of_separation_J_per_m2": "The energy to part the interface into two relaxed slabs, with the film still strained.", "shortest_distance_across_A": "The shortest distance between an atom of the substrate and one of the film.", "interface_dipole_eV": "How far joining raises the film's levels against the substrate's, from where a common vacuum level puts them."}, "search": ["the learned potential PET-MAD, with D3's dispersion, relaxed 32 placings, and has a work of separation of 0.26 J/m² for this one", "P ends, before relaxing and in one cell of its face, in P₂, P₂ at 2.1 Å", "Sb₂S₃ ends, before relaxing and in one cell of its face, in S, SbS at 0.8 Å, SbS at 1.9 Å, SbS at 2.8 Å"], "other_endings": [], "bonding": "shortest distance across 3.06 Å (S–P, the film's atom first); contacts within 1.17 times their covalent radii and 0.7 Å of both atoms' shortest: none", "structure": {"cell_A": [[6.574, 4.484, 0.0], [-6.574, 8.967, 0.0], [0.0, 0.0, 61.44]], "symbols": "P P P P P P P P P P P P P P P P P P P P P P P P P P P P P P P P P P P P P P P P P P P P P P P P P P P P P P P P P P P P P P P P P P P P P P P P P P P P P P P P P P P P P P P P P P P P P P P P P P P P P P P P P P P P P P P P P P P P P P P P S Sb S S Sb Sb S S Sb S S Sb S S Sb Sb S S Sb S S Sb S S Sb Sb S S Sb S S Sb S S Sb Sb S S Sb S S Sb S S Sb Sb S S Sb S S Sb S S Sb Sb S S Sb S S Sb S S Sb Sb S S Sb S S Sb S S Sb Sb S S Sb S", "substrate_atoms": 120, "positions_from_the_learned_potential_A": [[-1.65, 6.38, 6.83], [-3.3, 4.92, 6.82], [-1.65, 7.16, 8.92], [-3.3, 8.62, 8.91], [-3.29, 6.34, 12.13], [-1.64, 4.87, 12.13], [-3.29, 7.11, 14.24], [-1.64, 8.58, 14.24], [-1.64, 6.34, 17.46], [-3.29, 4.87, 17.46], [-1.64, 7.11, 19.57], [-3.29, 8.58, 19.57], [-3.29, 6.34, 22.79], [-1.64, 4.87, 22.79], [-3.29, 7.11, 24.9], [-1.64, 8.58, 24.9], [-1.67, 6.3, 28.13], [-3.31, 4.83, 28.14], [-1.64, 7.04, 30.25], [-3.28, 8.52, 30.27], [-1.65, 10.86, 6.83], [-3.3, 9.4, 6.82], [-1.65, 11.64, 8.92], [3.28, 4.14, 8.91], [-3.29, 10.82, 12.13], [-1.64, 9.35, 12.13], [3.29, 2.63, 14.24], [4.93, 4.1, 14.24], [-1.64, 10.82, 17.46], [-3.29, 9.35, 17.46], [-1.64, 11.6, 19.57], [3.29, 4.1, 19.57], [-3.29, 10.82, 22.79], [-1.64, 9.35, 22.79], [3.29, 2.63, 24.9], [4.93, 4.1, 24.9], [-1.65, 10.77, 28.17], [-3.27, 9.3, 28.17], [-1.66, 11.58, 30.26], [3.28, 4.08, 30.2], [1.64, 1.89, 6.83], [-0.01, 0.44, 6.82], [1.64, 2.67, 8.92], [-0.01, 4.14, 8.91], [-0.0, 1.85, 12.13], [-4.93, 9.35, 12.13], [0.0, 2.63, 14.24], [1.64, 4.1, 14.24], [1.64, 1.85, 17.46], [-0.0, 0.39, 17.46], [1.64, 2.63, 19.57], [0.0, 4.1, 19.57], [-0.0, 1.85, 22.79], [-4.93, 9.35, 22.79], [0.0, 2.63, 24.9], [1.64, 4.1, 24.9], [1.66, 1.79, 28.14], [0.02, 0.32, 28.13], [1.63, 2.62, 30.21], [-0.02, 4.07, 30.04], [1.64, 6.38, 6.83], [-0.01, 4.92, 6.82], [1.64, 7.16, 8.92], [-0.01, 8.62, 8.91], [-0.0, 6.34, 12.13], [1.64, 4.87, 12.13], [-0.0, 7.11, 14.24], [1.64, 8.58, 14.24], [1.64, 6.34, 17.46], [-0.0, 4.87, 17.46], [1.64, 7.11, 19.57], [0.0, 8.58, 19.57], [-0.0, 6.34, 22.79], [1.64, 4.87, 22.79], [-0.0, 7.11, 24.9], [1.64, 8.58, 24.9], [1.65, 6.29, 28.05], [-0.02, 4.84, 27.97], [1.63, 7.01, 30.17], [0.0, 8.5, 30.26], [1.64, 10.86, 6.83], [-0.01, 9.4, 6.82], [-4.94, 7.16, 8.92], [-0.01, 13.1, 8.91], [-0.0, 10.82, 12.13], [1.64, 9.35, 12.13], [0.0, 11.6, 14.24], [-4.93, 8.58, 14.24], [1.64, 10.82, 17.46], [-0.0, 9.35, 17.46], [-4.93, 7.11, 19.57], [-0.0, 13.06, 19.57], [-0.0, 10.82, 22.79], [1.64, 9.35, 22.79], [0.0, 11.6, 24.9], [-4.93, 8.58, 24.9], [1.63, 10.77, 28.18], [-0.01, 9.31, 28.17], [-4.94, 7.08, 30.27], [-0.01, 13.04, 30.25], [4.92, 6.38, 6.83], [3.28, 4.92, 6.82], [-1.65, 2.67, 8.92], [3.28, 8.62, 8.91], [3.29, 6.34, 12.13], [4.93, 4.87, 12.13], [3.29, 7.11, 14.24], [-1.64, 4.1, 14.24], [4.93, 6.34, 17.46], [3.29, 4.87, 17.46], [-1.64, 2.63, 19.57], [3.29, 8.58, 19.57], [3.29, 6.34, 22.79], [4.93, 4.87, 22.79], [3.29, 7.11, 24.9], [-1.64, 4.1, 24.9], [4.94, 6.25, 28.03], [3.28, 4.8, 28.08], [-1.61, 2.55, 30.1], [3.29, 8.46, 30.21], [-4.51, 7.68, 54.62], [-3.8, 10.11, 53.97], [-1.22, 6.53, 53.85], [0.07, 1.56, 52.86], [-3.46, 6.29, 52.68], [0.42, 4.39, 52.03], [-3.31, 9.4, 51.69], [-1.94, 4.35, 51.0], [0.67, 0.72, 50.63], [1.3, 3.26, 49.98], [-3.6, 6.57, 48.96], [-0.96, 6.31, 48.34], [-3.57, 9.9, 48.04], [-1.62, 3.75, 47.24], [-4.55, 7.79, 46.95], [1.4, 3.09, 46.36], [-1.52, 7.11, 46.08], [0.43, 0.96, 45.28], [-2.2, 4.54, 44.98], [0.45, 4.3, 44.35], [-4.47, 7.65, 43.29], [-3.84, 10.14, 42.68], [-1.21, 6.58, 42.39], [0.12, 1.51, 41.57], [-3.52, 6.44, 41.28], [0.39, 4.42, 40.7], [-3.26, 9.37, 40.42], [-1.93, 4.3, 39.61], [0.7, 0.72, 39.31], [1.34, 3.21, 38.68], [-3.7, 6.58, 37.7], [-0.91, 6.25, 36.97], [-3.48, 9.9, 36.68], [-1.54, 3.8, 35.96], [-4.32, 7.71, 35.61], [1.46, 2.97, 35.0], [-1.7, 7.16, 34.81], [0.4, 0.97, 33.81], [-2.27, 4.5, 33.74], [0.57, 4.28, 33.07], [-1.22, 9.92, 54.62], [-0.51, 12.35, 53.97], [2.07, 8.77, 53.85], [3.36, 3.8, 52.86], [-0.17, 8.53, 52.68], [3.71, 6.64, 52.03], [-0.02, 11.64, 51.69], [1.34, 6.59, 51.0], [3.96, 2.97, 50.63], [4.59, 5.5, 49.98], [-0.31, 8.81, 48.96], [2.33, 8.55, 48.34], [-0.29, 12.14, 48.04], [1.67, 5.99, 47.24], [-1.26, 10.03, 46.95], [4.68, 5.33, 46.36], [1.76, 9.35, 46.08], [3.72, 3.21, 45.28], [1.09, 6.78, 44.98], [3.74, 6.54, 44.35], [-1.19, 9.9, 43.29], [-0.55, 12.39, 42.68], [2.08, 8.82, 42.39], [3.41, 3.75, 41.57], [-0.23, 8.68, 41.28], [3.68, 6.66, 40.7], [0.02, 11.61, 40.42], [1.36, 6.54, 39.61], [3.98, 2.96, 39.31], [4.62, 5.45, 38.68], [-0.25, 8.89, 37.6], [2.26, 8.59, 37.06], [-0.36, 12.19, 36.63], [1.54, 6.03, 35.96], [-1.24, 10.06, 35.56], [4.89, 5.04, 35.15], [1.85, 9.39, 34.74], [3.81, 3.13, 33.88], [1.19, 6.68, 33.6], [3.65, 6.54, 33.14]], "relaxed_positions_A": [[-1.65, 6.38, 6.83], [-3.3, 4.92, 6.82], [-1.65, 7.16, 8.92], [-3.3, 8.62, 8.91], [-3.29, 6.34, 12.13], [-1.64, 4.87, 12.13], [-3.29, 7.11, 14.24], [-1.64, 8.58, 14.24], [-1.64, 6.34, 17.46], [-3.29, 4.87, 17.46], [-1.64, 7.11, 19.57], [-3.29, 8.58, 19.57], [-3.29, 6.34, 22.79], [-1.64, 4.87, 22.79], [-3.29, 7.11, 24.9], [-1.64, 8.58, 24.9], [-1.68, 6.31, 28.13], [-3.31, 4.82, 28.14], [-1.65, 7.03, 30.28], [-3.29, 8.53, 30.3], [-1.65, 10.86, 6.83], [-3.3, 9.4, 6.82], [-1.65, 11.64, 8.92], [3.28, 4.14, 8.91], [-3.29, 10.82, 12.13], [-1.64, 9.35, 12.13], [3.29, 2.63, 14.24], [4.93, 4.1, 14.24], [-1.64, 10.82, 17.46], [-3.29, 9.35, 17.46], [-1.64, 11.6, 19.57], [3.29, 4.1, 19.57], [-3.29, 10.82, 22.79], [-1.64, 9.35, 22.79], [3.29, 2.63, 24.9], [4.93, 4.1, 24.9], [-1.66, 10.78, 28.17], [-3.28, 9.29, 28.18], [-1.66, 11.57, 30.28], [3.27, 4.09, 30.24], [1.64, 1.89, 6.83], [-0.01, 0.44, 6.82], [1.64, 2.67, 8.92], [-0.01, 4.14, 8.91], [0.0, 1.85, 12.13], [-4.93, 9.35, 12.13], [0.0, 2.63, 14.24], [1.64, 4.1, 14.24], [1.64, 1.85, 17.46], [0.0, 0.39, 17.46], [1.64, 2.63, 19.57], [0.0, 4.1, 19.57], [0.0, 1.85, 22.79], [-4.93, 9.35, 22.79], [0.0, 2.63, 24.9], [1.64, 4.1, 24.9], [1.65, 1.8, 28.13], [0.01, 0.31, 28.13], [1.62, 2.62, 30.23], [-0.03, 4.07, 30.08], [1.64, 6.38, 6.83], [-0.01, 4.92, 6.82], [1.64, 7.16, 8.92], [-0.01, 8.62, 8.91], [0.0, 6.34, 12.13], [1.64, 4.87, 12.13], [0.0, 7.11, 14.24], [1.64, 8.58, 14.24], [1.64, 6.34, 17.46], [0.0, 4.87, 17.46], [1.64, 7.11, 19.57], [0.0, 8.58, 19.57], [0.0, 6.34, 22.79], [1.64, 4.87, 22.79], [0.0, 7.11, 24.9], [1.64, 8.58, 24.9], [1.64, 6.29, 28.07], [-0.02, 4.84, 27.98], [1.62, 7.01, 30.21], [-0.0, 8.51, 30.27], [1.64, 10.86, 6.83], [-0.01, 9.4, 6.82], [-4.94, 7.16, 8.92], [-0.01, 13.1, 8.91], [0.0, 10.82, 12.13], [1.64, 9.35, 12.13], [0.0, 11.6, 14.24], [-4.93, 8.58, 14.24], [1.64, 10.82, 17.46], [0.0, 9.35, 17.46], [-4.93, 7.11, 19.57], [0.0, 13.06, 19.57], [0.0, 10.82, 22.79], [1.64, 9.35, 22.79], [0.0, 11.6, 24.9], [-4.93, 8.58, 24.9], [1.62, 10.78, 28.18], [-0.01, 9.31, 28.17], [-4.95, 7.08, 30.3], [-0.02, 13.04, 30.27], [4.92, 6.38, 6.83], [3.28, 4.92, 6.82], [-1.65, 2.67, 8.92], [3.28, 8.62, 8.91], [3.29, 6.34, 12.13], [4.93, 4.87, 12.13], [3.29, 7.11, 14.24], [-1.64, 4.1, 14.24], [4.93, 6.34, 17.46], [3.29, 4.87, 17.46], [-1.64, 2.63, 19.57], [3.29, 8.58, 19.57], [3.29, 6.34, 22.79], [4.93, 4.87, 22.79], [3.29, 7.11, 24.9], [-1.64, 4.1, 24.9], [4.93, 6.26, 28.04], [3.27, 4.79, 28.1], [-1.61, 2.55, 30.14], [3.28, 8.47, 30.23], [-4.5, 7.7, 54.62], [-3.79, 10.13, 53.97], [-1.21, 6.56, 53.85], [0.08, 1.58, 52.86], [-3.45, 6.31, 52.68], [0.43, 4.42, 52.03], [-3.3, 9.43, 51.7], [-1.94, 4.37, 51.0], [0.68, 0.75, 50.63], [1.31, 3.28, 49.99], [-3.59, 6.59, 48.96], [-0.95, 6.34, 48.34], [-3.57, 9.92, 48.04], [-1.61, 3.78, 47.24], [-4.54, 7.81, 46.95], [1.4, 3.11, 46.36], [-1.52, 7.13, 46.08], [0.44, 0.99, 45.28], [-2.19, 4.57, 44.99], [0.46, 4.32, 44.35], [-4.47, 7.68, 43.3], [-3.83, 10.17, 42.68], [-1.2, 6.6, 42.39], [0.13, 1.53, 41.57], [-3.51, 6.46, 41.29], [0.4, 4.44, 40.7], [-3.26, 9.39, 40.42], [-1.92, 4.32, 39.62], [0.7, 0.74, 39.32], [1.34, 3.23, 38.69], [-3.7, 6.6, 37.71], [-0.89, 6.26, 36.98], [-3.48, 9.91, 36.7], [-1.54, 3.79, 35.97], [-4.34, 7.72, 35.62], [1.45, 2.96, 35.04], [-1.68, 7.14, 34.81], [0.41, 0.96, 33.83], [-2.27, 4.52, 33.76], [0.59, 4.26, 33.07], [-1.21, 9.94, 54.62], [-0.51, 12.38, 53.97], [2.07, 8.8, 53.85], [3.37, 3.82, 52.86], [-0.16, 8.55, 52.68], [3.72, 6.66, 52.03], [-0.01, 11.67, 51.7], [1.35, 6.62, 51.0], [3.96, 2.99, 50.63], [4.6, 5.52, 49.99], [-0.31, 8.84, 48.96], [2.34, 8.58, 48.34], [-0.28, 12.17, 48.04], [1.67, 6.02, 47.24], [-1.25, 10.05, 46.95], [4.69, 5.35, 46.36], [1.77, 9.38, 46.08], [3.73, 3.23, 45.28], [1.09, 6.81, 44.99], [3.75, 6.57, 44.35], [-1.18, 9.92, 43.3], [-0.55, 12.41, 42.68], [2.09, 8.84, 42.39], [3.42, 3.77, 41.57], [-0.22, 8.7, 41.29], [3.69, 6.68, 40.7], [0.03, 11.63, 40.42], [1.37, 6.57, 39.62], [3.99, 2.98, 39.32], [4.63, 5.48, 38.69], [-0.26, 8.9, 37.61], [2.26, 8.61, 37.09], [-0.33, 12.2, 36.65], [1.56, 6.03, 35.98], [-1.24, 10.1, 35.57], [4.86, 5.08, 35.12], [1.86, 9.38, 34.76], [3.8, 3.12, 33.9], [1.2, 6.64, 33.61], [3.68, 6.51, 33.15]], "largest_force_eV_per_A": 0.064}, "notes_on_the_results": {"warnings": ["r²SCAN all but closes P's gap, so its edges are less sure."]}, "run_times": ["structure search with the learned potential PET-MAD and D3 (200 atoms): 580 s on 16 vCPUs (AMD EPYC).", "r²SCAN+rVV10 potentials and edges of a bulk crystal in our DFT code, 2 runs (4 to 20 atoms): 6 s each on 16 vCPUs (AMD EPYC).", "HSE06 band edges of a bulk crystal in our DFT code, 2 runs (4 to 20 atoms): 7 to 18 s each on 16 vCPUs (AMD EPYC).", "r²SCAN+rVV10 relaxation of a slab in our DFT code, 3 runs (80 to 200 atoms): 89 to 259 s each on 16 vCPUs (Intel Xeon).", "r²SCAN+rVV10 single point of a slab in our DFT code, 3 runs (80 to 200 atoms): 36 to 270 s each on 16 vCPUs (AMD EPYC, Intel Xeon)."]}